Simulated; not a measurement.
{"material": "amorphous Sb₂₄Ge₂₁Si₁₃Te₄₂", "family": "chalcogenide glasses", "design": {"Ge": 21, "As": 0, "Sb": 24, "Si": 13, "Ga": 0, "chalcogens": {"Te": 100}}, "nominal_atomic_percent": {"Sb": 24, "Ge": 21, "Si": 13, "Te": 42.0}, "method": "One small cell of this glass, which a learned potential quenched from the melt. r²SCAN-D3 in the DFT code relaxed the atoms without spin, in a cell whose volume the potential had set, and HSE06 was run on the result. A gap lies between a cell's highest filled and lowest empty levels at Γ. The gap without tail states leaves about four orbitals per hundred atoms out of each band. The formation energy is from the elements' crystals, with no correction. The quench is many orders of magnitude faster than any real melt's, and the glass has no hydrogen or pores, so a deposited film may be denser or lighter. This composition may crystallise or unmix when it is really melted. In tests r²SCAN-D3 lowered the potential's resting cells by 20 to 75 meV/atom, so the potential's structures are approximate.", "check_against_measurements": "None of these values has been checked against measurements.", "atoms_in_the_cell": {"Ge": 17, "Sb": 18, "Si": 10, "Te": 33}, "shows_crystalline_order": false, "formation_energy_ev_per_atom": 0.052, "r2scan_gap_ev": 0.764, "r2scan_gap_without_tail_states_ev": 1.17, "hse06_gap_ev": 1.03, "hse06_gap_without_tail_states_ev": 1.461, "relaxation": {"converged": true, "steps": 27, "energy_change_ev": -2.38, "largest_force_left_ev_per_angstrom": 0.037}, "structure_from_the_learned_potential": {"cubic_cell_side_angstrom": 13.603, "positions_angstrom": {"Ge": [[0.248, 13.502, 6.081], [4.844, 9.155, 1.054], [7.755, 1.632, 10.641], [3.969, 3.991, 6.995], [11.686, 6.541, 10.649], [6.702, 9.426, 5.768], [10.978, 5.471, 5.501], [5.312, 11.464, 5.371], [0.939, 11.141, 5.035], [12.209, 6.803, 0.808], [2.977, 3.708, 4.668], [13.321, 6.227, 5.709], [1.913, 3.809, 13.066], [8.565, 0.047, 5.631], [11.234, 2.237, 3.539], [3.185, 5.296, 1.072], [12.607, 9.867, 11.564]], "Sb": [[10.684, 10.906, 13.166], [0.166, 9.091, 8.151], [5.762, 7.072, 4.741], [1.947, 3.146, 8.806], [6.937, 5.757, 9.948], [3.832, 3.496, 10.971], [9.015, 2.371, 2.047], [7.8, 4.055, 6.352], [3.754, 8.706, 3.47], [12.251, 13.353, 13.33], [0.655, 12.028, 11.713], [8.931, 8.504, 2.565], [7.871, 4.787, 12.545], [4.173, 6.329, 10.56], [5.277, 11.309, 9.185], [3.75, 11.256, 13.296], [6.202, 3.232, 8.726], [0.115, 7.522, 12.21]], "Si": [[11.071, 3.094, 5.743], [5.981, 12.641, 12.937], [13.404, 13.079, 2.087], [1.124, 1.391, 2.44], [7.171, 9.687, 0.913], [0.917, 4.914, 4.012], [6.994, 11.976, 1.309], [7.001, 11.678, 11.119], [13.289, 3.266, 2.726], [0.264, 13.531, 9.609]], "Te": [[12.831, 3.92, 0.311], [1.528, 6.895, 2.427], [6.148, 13.427, 6.948], [8.999, 10.147, 4.862], [3.088, 10.411, 6.396], [11.804, 13.236, 4.103], [12.875, 8.935, 5.451], [2.528, 1.389, 0.356], [13.491, 2.725, 6.287], [9.78, 3.118, 11.416], [0.382, 6.198, 8.268], [10.137, 5.589, 3.025], [6.203, 1.536, 12.855], [1.255, 11.046, 2.391], [9.16, 13.094, 1.77], [3.412, 9.854, 10.852], [7.181, 1.883, 4.125], [7.579, 9.35, 11.985], [12.235, 12.466, 8.028], [13.137, 2.206, 10.362], [11.174, 8.985, 9.436], [9.304, 6.418, 7.239], [4.787, 4.148, 2.806], [9.012, 12.885, 10.296], [9.904, 6.875, 12.808], [9.579, 2.021, 7.457], [6.999, 9.247, 8.362], [2.484, 0.324, 8.407], [11.513, 9.557, 1.882], [2.705, 1.034, 4.397], [4.918, 6.795, 13.359], [5.066, 12.38, 2.877], [4.065, 6.608, 6.984]]}}, "structure_relaxed_by_dft": {"cubic_cell_side_angstrom": 13.603, "positions_angstrom": {"Ge": [[0.457, 0.079, 6.035], [4.877, 8.953, 0.985], [7.738, 1.668, 11.176], [4.168, 4.022, 6.54], [11.948, 6.497, 10.666], [6.74, 9.355, 5.912], [10.538, 5.281, 5.187], [5.386, 11.417, 5.6], [0.877, 11.235, 5.181], [11.708, 6.131, 1.389], [2.878, 3.902, 4.403], [13.051, 5.925, 5.9], [0.91, 3.799, 12.241], [8.499, 0.046, 5.191], [11.308, 2.128, 3.521], [2.84, 5.168, 0.637], [13.091, 9.856, 11.779]], "Sb": [[11.029, 10.53, 13.407], [0.232, 9.486, 8.446], [5.744, 7.127, 4.493], [2.359, 3.483, 8.517], [7.616, 5.877, 10.14], [4.069, 3.999, 10.748], [9.298, 2.093, 1.751], [6.928, 3.265, 6.442], [3.55, 8.653, 3.318], [12.055, 13.262, 13.456], [0.746, 12.382, 11.957], [8.861, 8.462, 2.753], [8.108, 5.037, 12.861], [4.807, 6.75, 10.168], [5.335, 11.384, 9.232], [3.663, 11.093, 13.338], [6.497, 3.331, 9.459], [0.621, 7.357, 11.986]], "Si": [[10.969, 2.988, 5.699], [5.877, 12.552, 13.151], [13.47, 13.098, 2.05], [1.175, 1.444, 2.09], [7.223, 9.561, 0.957], [0.684, 4.99, 3.93], [6.956, 11.8, 1.458], [6.93, 11.652, 11.287], [13.325, 3.196, 2.66], [0.44, 0.254, 9.779]], "Te": [[12.363, 3.588, 0.336], [1.445, 6.923, 2.202], [6.279, 0.005, 6.779], [8.947, 10.264, 4.942], [3.083, 10.484, 6.452], [11.989, 13.25, 4.136], [13.134, 8.944, 5.759], [2.074, 1.567, 13.306], [13.455, 3.08, 6.279], [9.799, 3.162, 11.567], [0.956, 6.707, 9.221], [9.505, 5.112, 2.691], [5.994, 1.473, 13.131], [1.218, 11.021, 2.508], [9.184, 12.69, 1.981], [3.381, 10.028, 10.758], [7.185, 1.934, 3.639], [7.605, 9.327, 12.02], [12.584, 12.548, 8.15], [13.004, 2.507, 10.202], [11.335, 9.137, 9.785], [8.326, 5.871, 6.49], [4.633, 4.647, 2.587], [8.914, 13.037, 10.571], [10.129, 7.007, 12.969], [9.676, 1.617, 7.282], [7.156, 9.33, 8.504], [2.726, 0.652, 8.643], [11.598, 9.341, 2.264], [2.876, 1.301, 3.927], [4.825, 6.721, 13.161], [4.933, 11.877, 3.034], [4.15, 6.666, 6.805]]}}, "run_times": ["a learned potential's quench at 0.5 K/ps in LAMMPS, 4 melts to a run, 4 runs (400 atoms): 4,263 to 4,429 s each on 4 vCPUs (Intel Xeon).", "a learned potential's quench of 6 small cells in LAMMPS (81 atoms): 281 s on 4 vCPUs (AMD EPYC).", "r²SCAN-D3 relaxation, 6 runs (78 to 83 atoms): 95 to 276 s each on 16 vCPUs (AMD EPYC).", "r²SCAN-D3 single point, 6 runs (78 to 83 atoms): 9 to 15 s each on 16 vCPUs (AMD EPYC, Intel Xeon).", "HSE06 single point, 6 runs (78 to 83 atoms): 28 to 43 s each on 16 vCPUs (AMD EPYC, Intel Xeon)."]}